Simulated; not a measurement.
{"series": "Tensile strength of the Σ11 (113)[1-10] symmetric tilt boundary in fcc crystals", "what_changes": "the crystal", "about": "These values are gathered from the members' own records, and the series may have further members that aren't given here. A pair of members is compared in the methods that have both. The methods disagree on it if two put it in opposite orders, each by more than any stated margin, and it's otherwise too close to tell if one is within that margin. Signs are counted likewise. A percentage is null where the mean size is within the margin. Agreement between methods doesn't show that they're right.", "quantities": [{"quantity": "the ideal tensile strength, in GPa", "methods_and_checks": ["Plane-wave PAW DFT in VASP 6.6.1 (our patched build, which its runs name), at 0 K, without vibrations or spin–orbit coupling. A periodic bicrystal is stretched along its boundaries' normal, with its width held at the bulk's and no shear strain, and its atoms are relaxed at each step. The strength is the highest normal stress on that path. r²SCAN, PBEsol and RPBE each have a path of their own, on their own lattice and with their own random shaking. The cell is too small for a crack or a dislocation to start locally, so this is an ideal strength, far above a real one. In our tests, other shaking and a finer k-mesh changed 15 strengths of six boundaries by a median 2%, but one by over 10% (Cu with Bi), and moved Cu's stresses before the peak by up to 9% of its strength, and Al's by about 5%. Merely rerunning an Ir boundary that rearranges changed its strength by up to 12%. Doubling the cell's narrow side lowered the strength of Mo's Σ5 (310) by 11%, and made the Σ3 (111) of Mo and W give way sooner too, but didn't change that of NiAl's Σ5 (310). A second code, our DFT code, with the unstretched cell's height and shear relaxed, gave seven r²SCAN strengths from 5% lower to 0.5% higher. Ideal strengths of grain boundaries have no lab check, as real ones fail from flaws at far lower stresses."], "members": [{"member": "Cu", "r²SCAN": 22.3, "PBEsol": 23.7, "RPBE": 17.0}, {"member": "Ir", "note": "In r²SCAN, the boundary has a step that didn't converge, so its highest stress is less sure. In r²SCAN, the boundary gave way in part before its highest stress, so that is a rearranged structure's, and may depend much on the steps and the shaking.", "r²SCAN": 39.1, "PBEsol": 40.0, "RPBE": 33.6}], "agreement": {"margin": 2.0, "all methods": {"on_each_member's_sign": {"agree": 2, "disagree": 0}, "on_each_pair's_order": {"agree": 1, "disagree": 0}}, "PBEsol against r²SCAN": {"on_each_member's_sign": {"agree": 2, "disagree": 0}, "on_each_pair's_order": {"agree": 1, "disagree": 0}, "mean_difference": 1.15, "mean_absolute_difference_as_percent_of_the_mean_size": 3.7, "mean_absolute_difference_in_changes_between_members_as_percent_of_their_mean_size": 3.0}, "RPBE against r²SCAN": {"on_each_member's_sign": {"agree": 2, "disagree": 0}, "on_each_pair's_order": {"agree": 1, "disagree": 0}, "mean_difference": -5.4, "mean_absolute_difference_as_percent_of_the_mean_size": 17.6, "mean_absolute_difference_in_changes_between_members_as_percent_of_their_mean_size": 1.2}}}, {"quantity": "its change from that of the perfect crystal, or of the weaker grain where they differ, in per cent", "methods_and_checks": ["Plane-wave PAW DFT in VASP 6.6.1 (our patched build, which its runs name), at 0 K, without vibrations or spin–orbit coupling. A periodic bicrystal is stretched along its boundaries' normal, with its width held at the bulk's and no shear strain, and its atoms are relaxed at each step. The strength is the highest normal stress on that path. r²SCAN, PBEsol and RPBE each have a path of their own, on their own lattice and with their own random shaking. The cell is too small for a crack or a dislocation to start locally, so this is an ideal strength, far above a real one. In our tests, other shaking and a finer k-mesh changed 15 strengths of six boundaries by a median 2%, but one by over 10% (Cu with Bi), and moved Cu's stresses before the peak by up to 9% of its strength, and Al's by about 5%. Merely rerunning an Ir boundary that rearranges changed its strength by up to 12%. Doubling the cell's narrow side lowered the strength of Mo's Σ5 (310) by 11%, and made the Σ3 (111) of Mo and W give way sooner too, but didn't change that of NiAl's Σ5 (310). A second code, our DFT code, with the unstretched cell's height and shear relaxed, gave seven r²SCAN strengths from 5% lower to 0.5% higher. Ideal strengths of grain boundaries have no lab check, as real ones fail from flaws at far lower stresses."], "members": [{"member": "Cu", "r²SCAN": -3.2, "PBEsol": -1.3, "RPBE": -3.0}, {"member": "Ir", "note": "In r²SCAN, the boundary has a step that didn't converge, so its highest stress is less sure. In r²SCAN, the boundary gave way in part before its highest stress, so that is a rearranged structure's, and may depend much on the steps and the shaking.", "r²SCAN": -24.6, "PBEsol": -25.4, "RPBE": -25.8}], "agreement": {"margin": 10.0, "all methods": {"on_each_member's_sign": {"agree": 1, "disagree": 0, "too_close_to_tell": 1}, "on_each_pair's_order": {"agree": 1, "disagree": 0}}, "PBEsol against r²SCAN": {"on_each_member's_sign": {"agree": 1, "disagree": 0, "too_close_to_tell": 1}, "on_each_pair's_order": {"agree": 1, "disagree": 0}, "mean_difference": 0.55, "mean_absolute_difference_as_percent_of_the_mean_size": 9.7, "mean_absolute_difference_in_changes_between_members_as_percent_of_their_mean_size": 12.6}, "RPBE against r²SCAN": {"on_each_member's_sign": {"agree": 1, "disagree": 0, "too_close_to_tell": 1}, "on_each_pair's_order": {"agree": 1, "disagree": 0}, "mean_difference": -0.5, "mean_absolute_difference_as_percent_of_the_mean_size": 5.0, "mean_absolute_difference_in_changes_between_members_as_percent_of_their_mean_size": 6.5}}}]}